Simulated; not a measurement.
{"series": "Adsorption of the methylchlorosilanes on amorphous SiO₂ with 4.1 Si–CH₃ per nm²", "what_changes": "the number of Cl", "about": "These values are gathered from the members' own records, and the series may have further members that aren't given here. A pair of members is compared in the methods that have both. The methods disagree on it if two put it in opposite orders, each by more than any stated margin, and it's otherwise too close to tell if one is within that margin. Signs are counted likewise. A percentage is null where the mean size is within the margin. Agreement between methods doesn't show that they're right.", "quantities": [{"quantity": "adsorption energy, in eV", "methods_and_checks": ["Plane-wave PAW DFT, with one adsorbate in a periodic slab's cell. A learned potential proposed the poses, r²SCAN+rVV10 relaxed the best, and the other functionals took its lowest structure, which they relaxed again on metals and left as it was elsewhere, so another form may be lower in them. Each value is for the lowest structure found in which the adsorbate stays whole, counted from the clean slab and the free adsorbate, and is negative for binding. A member that reacted in every start, or in effect in its lowest structure, is missing. Reactions weren't searched for and no barrier was calculated, so a member with no remark on a lower product may be only metastable too. Members can also differ in their cell, as each one's coverage shows, and unlike surfaces in their slab's thickness and in how fully they're ended."], "members": [{"member": "SiMe4", "note": "0.7 per nm²; no bond to the surface, reaching below the outermost atoms; its class is unchecked against measurements", "r²SCAN+rVV10": -0.36, "rev-vdW-DF2": -0.35, "RPBE-D3": -0.44, "HSE06-D3": -0.48, "ωB97M-V": -0.42}, {"member": "SiMe3Cl", "note": "0.7 per nm²; no bond to the surface, reaching below the outermost atoms; its class is unchecked against measurements", "r²SCAN+rVV10": -0.44, "rev-vdW-DF2": -0.42, "RPBE-D3": -0.5, "HSE06-D3": -0.57, "ωB97M-V": -0.5}, {"member": "SiCl4", "note": "0.7 per nm²; no bond to the surface, reaching below the outermost atoms; the search also met a lower product of a reaction, at -1.76 eV in r²SCAN+rVV10; its class is unchecked against measurements", "r²SCAN+rVV10": -0.4, "rev-vdW-DF2": -0.38, "RPBE-D3": -0.43, "HSE06-D3": -0.55, "ωB97M-V": -0.46}], "agreement": {"margin": 0.05, "all methods": {"on_each_member's_sign": {"agree": 3, "disagree": 0}, "on_each_pair's_order": {"agree": 1, "disagree": 0, "too_close_to_tell": 2}}, "rev-vdW-DF2 against r²SCAN+rVV10": {"on_each_member's_sign": {"agree": 3, "disagree": 0}, "on_each_pair's_order": {"agree": 1, "disagree": 0, "too_close_to_tell": 2}, "mean_difference": 0.0167, "mean_absolute_difference_as_percent_of_the_mean_size": 4.2, "mean_absolute_difference_in_changes_between_members_as_percent_of_their_mean_size": 12.5}, "RPBE-D3 against r²SCAN+rVV10": {"on_each_member's_sign": {"agree": 3, "disagree": 0}, "on_each_pair's_order": {"agree": 1, "disagree": 0, "too_close_to_tell": 2}, "mean_difference": -0.0567, "mean_absolute_difference_as_percent_of_the_mean_size": 14.2, "mean_absolute_difference_in_changes_between_members_as_percent_of_their_mean_size": 62.5}, "HSE06-D3 against r²SCAN+rVV10": {"on_each_member's_sign": {"agree": 3, "disagree": 0}, "on_each_pair's_order": {"agree": 1, "disagree": 0, "too_close_to_tell": 2}, "mean_difference": -0.133, "mean_absolute_difference_as_percent_of_the_mean_size": 33.3, "mean_absolute_difference_in_changes_between_members_as_percent_of_their_mean_size": 37.5}, "ωB97M-V against r²SCAN+rVV10": {"on_each_member's_sign": {"agree": 3, "disagree": 0}, "on_each_pair's_order": {"agree": 1, "disagree": 0, "too_close_to_tell": 2}, "mean_difference": -0.06, "mean_absolute_difference_as_percent_of_the_mean_size": 15.0, "mean_absolute_difference_in_changes_between_members_as_percent_of_their_mean_size": 0.0}}}]}